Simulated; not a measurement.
{"material": "amorphous Ge₃₄Te₅₆.₁Se₉.₉", "family": "chalcogenide glasses", "design": {"Ge": 34, "As": 0, "Sb": 0, "Si": 0, "Ga": 0, "chalcogens": {"Te": 85, "Se": 15}}, "nominal_atomic_percent": {"Ge": 34, "Te": 56.1, "Se": 9.9}, "method": "One small cell of this glass, which a learned potential quenched from the melt. r²SCAN-D3 in the DFT code relaxed the atoms without spin, in a cell whose volume the potential had set, and HSE06 was run on the result. A gap lies between a cell's highest filled and lowest empty levels at Γ. The gap without tail states leaves about four orbitals per hundred atoms out of each band. The formation energy is from the elements' crystals, with no correction. The quench is many orders of magnitude faster than any real melt's, and the glass has no hydrogen or pores, so a deposited film may be denser or lighter. This composition may crystallise or unmix when it is really melted. In tests r²SCAN-D3 lowered the potential's resting cells by 20 to 75 meV/atom, so the potential's structures are approximate.", "check_against_measurements": "None of these values has been checked against measurements.", "atoms_in_the_cell": {"Ge": 27, "Se": 8, "Te": 44}, "shows_crystalline_order": false, "formation_energy_ev_per_atom": 0.014, "r2scan_gap_ev": 0.546, "r2scan_gap_without_tail_states_ev": 1.007, "hse06_gap_ev": 0.889, "hse06_gap_without_tail_states_ev": 1.358, "relaxation": {"converged": true, "steps": 27, "energy_change_ev": -3.764, "largest_force_left_ev_per_angstrom": 0.044}, "structure_from_the_learned_potential": {"cubic_cell_side_angstrom": 13.843, "positions_angstrom": {"Ge": [[10.174, 12.802, 13.668], [7.375, 1.299, 7.383], [6.283, 2.964, 11.319], [6.02, 11.978, 6.255], [3.58, 0.739, 7.905], [7.916, 5.343, 7.889], [7.468, 10.81, 12.769], [6.061, 6.368, 11.223], [8.484, 10.678, 3.001], [6.934, 4.978, 3.683], [11.945, 12.231, 5.206], [2.66, 12.526, 4.833], [1.72, 3.968, 8.95], [8.312, 4.851, 13.774], [0.502, 11.717, 8.724], [0.662, 0.293, 0.105], [10.797, 6.592, 3.752], [13.094, 6.118, 0.571], [5.079, 11.348, 2.178], [8.099, 8.737, 9.641], [13.647, 7.906, 6.913], [0.561, 3.913, 12.537], [0.397, 1.455, 3.541], [0.759, 7.336, 10.768], [12.523, 3.791, 6.283], [11.226, 10.415, 10.992], [6.37, 13.445, 1.656]], "Se": [[2.014, 1.36, 1.791], [5.94, 4.706, 9.48], [0.825, 0.102, 5.452], [8.278, 7.185, 11.457], [3.188, 3.114, 7.316], [7.157, 10.805, 10.39], [1.682, 6.394, 8.691], [1.186, 4.748, 0.835]], "Te": [[5.568, 5.062, 13.419], [6.009, 10.129, 4.37], [2.78, 3.449, 11.274], [6.492, 3.926, 6.037], [4.65, 11.127, 8.32], [9.878, 10.339, 5.307], [10.526, 9.095, 8.838], [4.389, 8.303, 10.755], [11.378, 6.217, 6.391], [2.505, 11.453, 2.439], [8.262, 7.199, 3.755], [8.491, 13.362, 3.128], [2.304, 10.635, 6.798], [8.912, 3.12, 11.788], [9.938, 10.01, 13.399], [12.6, 5.825, 11.726], [5.846, 0.724, 9.538], [11.827, 0.84, 2.804], [1.264, 7.123, 4.702], [8.019, 3.061, 2.141], [13.17, 3.02, 8.714], [1.517, 0.024, 10.007], [5.681, 9.568, 0.353], [6.742, 7.836, 7.639], [4.818, 0.234, 5.196], [13.81, 8.553, 1.04], [11.739, 9.001, 2.935], [12.821, 12.45, 1.303], [0.056, 10.011, 10.843], [5.404, 2.02, 1.823], [10.865, 13.0, 11.049], [2.423, 12.893, 12.449], [13.64, 10.112, 4.979], [9.612, 2.44, 8.325], [10.567, 2.143, 5.672], [2.576, 7.554, 12.671], [8.404, 12.565, 7.05], [0.56, 3.881, 4.473], [3.869, 6.611, 5.435], [12.839, 1.865, 12.68], [11.165, 4.827, 1.844], [4.556, 5.742, 2.891], [12.015, 12.574, 7.872], [7.266, 13.43, 13.024]]}}, "structure_relaxed_by_dft": {"cubic_cell_side_angstrom": 13.843, "positions_angstrom": {"Ge": [[9.477, 0.252, 13.32], [7.39, 1.07, 6.797], [6.143, 2.448, 11.293], [5.547, 11.674, 6.349], [3.479, 0.462, 7.791], [8.304, 5.084, 8.177], [7.559, 10.495, 12.976], [6.148, 6.115, 11.25], [8.315, 10.319, 3.576], [7.032, 4.849, 3.831], [12.232, 12.526, 5.351], [2.424, 11.948, 4.645], [1.729, 3.964, 8.629], [8.236, 4.585, 0.031], [0.238, 11.812, 9.492], [0.73, 0.574, 13.836], [10.821, 6.87, 3.541], [13.503, 6.622, 0.375], [5.029, 11.106, 2.21], [8.368, 8.524, 9.828], [0.241, 7.804, 6.664], [0.774, 4.227, 12.404], [0.236, 1.579, 3.457], [0.721, 7.977, 10.199], [12.502, 3.865, 6.173], [11.058, 10.797, 11.467], [6.436, 13.141, 1.862]], "Se": [[1.901, 1.676, 1.774], [6.23, 4.326, 9.602], [0.728, 13.766, 5.181], [8.391, 6.866, 11.578], [3.051, 2.839, 7.062], [7.338, 10.534, 10.628], [1.831, 6.324, 8.235], [1.551, 5.158, 0.589]], "Te": [[5.527, 4.914, 13.47], [5.525, 9.791, 4.513], [2.856, 3.735, 10.965], [6.61, 4.041, 6.263], [4.285, 11.105, 8.597], [9.632, 10.339, 5.853], [10.87, 9.106, 9.484], [4.658, 7.864, 10.103], [11.577, 6.367, 6.115], [2.549, 11.686, 1.961], [8.21, 7.08, 3.278], [8.553, 13.046, 3.266], [1.736, 10.231, 7.975], [8.843, 2.598, 11.976], [9.98, 9.962, 13.709], [12.888, 6.067, 11.654], [5.995, 0.618, 9.12], [11.784, 1.124, 2.31], [1.835, 7.634, 4.509], [7.894, 2.814, 2.24], [13.026, 3.344, 8.687], [1.524, 0.198, 10.103], [5.754, 9.221, 0.543], [7.163, 7.633, 7.738], [4.629, 13.765, 5.092], [0.334, 8.96, 0.957], [11.262, 9.454, 3.133], [12.826, 12.75, 1.029], [13.661, 10.557, 11.908], [5.362, 1.726, 1.864], [10.324, 13.235, 10.921], [2.704, 13.359, 12.479], [13.467, 10.168, 4.685], [9.534, 1.982, 8.154], [10.682, 2.096, 5.618], [2.691, 8.247, 12.01], [7.918, 11.931, 7.451], [0.438, 4.004, 4.318], [3.845, 6.133, 5.739], [13.007, 2.215, 12.513], [11.427, 5.414, 1.473], [4.667, 5.651, 3.088], [12.2, 12.825, 8.006], [6.885, 13.048, 13.085]]}}, "run_times": ["a learned potential's quench at 0.5 K/ps in LAMMPS, 4 melts to a run, 4 runs (399 to 401 atoms): 4,118 to 7,429 s each on 4 vCPUs (AMD EPYC, Intel Xeon).", "a learned potential's quench of 6 small cells in LAMMPS (80 atoms): 172 s on 4 vCPUs (AMD EPYC).", "r²SCAN-D3 relaxation, 6 runs (79 to 82 atoms): 174 to 357 s each on 16 vCPUs (AMD EPYC, Intel Xeon).", "r²SCAN-D3 single point, 6 runs (79 to 82 atoms): 8 to 36 s each on 16 vCPUs (AMD EPYC, Intel Xeon).", "HSE06 single point, 6 runs (79 to 82 atoms): 26 to 83 s each on 16 vCPUs (AMD EPYC, Intel Xeon)."]}